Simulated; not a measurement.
{"formula": "CePt2Zn", "space_group": "P6_3/mmc", "property": "plasma frequency and Fermi velocity", "method": {"name": "r²SCAN", "program": "The DFT code and BoltzTraP2 26.3.1", "known_error": "In our tests on 28 metals, its plasma frequencies missed the measured ones by 13% in the median and were mostly too high, most of all in the magnets Fe and FeSn, at 1.7 and 2.6 times the measured."}, "notes": ["BoltzTraP2 interpolated the bands from 1178 irreducible k-points. The sums over the Fermi surface are at 300 K, without spin–orbit coupling. The plasma frequency is Drude's, unscreened. All electrons are taken to have one mean free path λ, which isn't calculated. Correlations that make electrons heavier are left out.", "These are the figures of the magnetic order that is given, and can change much with that order.", "Where Ce's 4f states lie at the Fermi level, their correlation can make the real velocity and plasma frequency far lower.", "The remaining notes are on the crystal's structure and ground state.", "r²SCAN leaves the 4f electron of trivalent Ce at the Fermi level, which can make an insulator a metal. A partly filled 4f shell has several states in r²SCAN, and a calculation can end in one that is up to 0.1 eV per atom above the lowest.", "r²SCAN can give a metal moments that are too large, or that the real one lacks, and can choose the wrong order."], "caution": "The crystal's structure or ground state is in some doubt; see the notes after the results.", "structure": {"cell": {"a": 4.396, "c": 9.333}, "sites": [["Ce", "2c", "1/3", "2/3", 0.25], ["Pt", "4f", "1/3", "2/3", 0.5782], ["Zn", "2a", 0, 0, 0]], "relaxed_in": "r²SCAN", "starting_structure": "a guess, made by putting other elements into another crystal's structure, and relaxing or resizing it with learned potentials"}, "values": {"plasma_frequency_eV": 3.11, "rms_fermi_velocity_1e5_m_per_s": 2.2, "resistivity_times_mean_free_path_1e-16_ohm_m2": 15.8, "lowest_plasma_frequency_eV": 2.5, "highest_plasma_frequency_eV": 3.37, "resistivity_times_mean_free_path_along_best_axis_1e-16_ohm_m2": 13.5, "resistivity_times_mean_free_path_along_worst_axis_1e-16_ohm_m2": 24.3}, "ground_state": {"method": "r²SCAN", "program": "dft", "energy_above_hull_meV_per_atom": 17, "magnetic_order": "antiferromagnetic", "kind_of_order_is_decided_in_this_method": false}, "notes_on_the_results": {"notes": ["The plasma frequency is 3.37 eV in the ab plane and 2.50 along c, with a root mean square of 3.11. On their own k-mesh, these sums have 1.49 states per eV and atom at the Fermi level.", "The resistivity times λ is 13.5 × 10⁻¹⁶ Ω m² in the ab plane and 24.3 along c, with a harmonic mean of 15.8.", "The remaining notes are on the crystal's structure and ground state.", "Learned potentials relaxed some other structures of this formula and put them higher, and DFT didn't calculate them, so one may still be lower.", "The magnetic order is undecided, since the lowest states are too close to rank with confidence.", "A distortion to a lower symmetry shifts atoms by up to 0.01 Å, which is averaged out in the structure that is given."]}, "run_times": {"this_property": ["r²SCAN single point with band energies, 8 runs (8 atoms, 726 k-points, spin-polarised): from 16 s (bands at 165 k-points) to 67 s (bands at 589 k-points) on 16 vCPUs, summing to 5.3 min.", "BoltzTraP2, band interpolation and Boltzmann transport, 4 runs (8 atoms, 12 bands): from 6 s (165 irreducible k-points) to 14 s (1,178 irreducible k-points) on 4 vCPUs (AMD EPYC), summing to 36 s.", "Together these used 88 vCPU-minutes."]}}